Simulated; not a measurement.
{"formula": "Ga2Mo3O12", "space_group": "Pbcn", "property": "Bader charges", "method": {"name": "r²SCAN, with Bader's analysis of the density", "program": "our DFT code", "known_error": "In our tests on over 100 crystals, our DFT code's and VASP's mean charges of an element differed by 0.01 e in the median, and by about 0.3 e at most, in perchlorates, where our DFT code's match a calculation with all the electrons."}, "notes": ["A Bader charge is not an oxidation state: in a salt it's usually smaller, and in an alloy it also counts how the atoms share the space.", "Our own script averages the atoms' charges, and gives any maximum of the density on a bond between two like atoms of a non-metal or metalloid to those atoms.", "The remaining notes are on the crystal's structure and ground state.", "In a wide-gap oxide of Ti, V, Nb, Ta, Mo or W, the gap in r²SCAN is typically 0 to 15% below the measured edge of absorption, by our tests."], "structure": {"cell": {"a": 12.714, "b": 9.2, "c": 9.273}, "sites": [["Ga", "8d", 0.1199, 0.2505, 0.0369], ["Mo", "4c", 0, 0.5231, 0.25], ["Mo", "8d", 0.1457, 0.0992, 0.3781], ["O", "8d", 0.0227, 0.1757, 0.4188], ["O", "8d", 0.0585, 0.3688, 0.884], ["O", "8d", 0.0976, 0.411, 0.1732], ["O", "8d", 0.1403, 0.0907, 0.903], ["O", "8d", 0.1755, 0.133, 0.1953], ["O", "8d", 0.2415, 0.1758, 0.4921]], "relaxed_in": "r²SCAN", "starting_structure": "a guess, made by putting other elements into another crystal's structure, and relaxing or resizing it with learned potentials"}, "values": {"mean_charges_e": {"Ga": 2.13, "Mo": 2.79, "O": -1.05}, "mean_basin_volumes_Å3": {"Ga": 6.7, "Mo": 11.4, "O": 17.3}}, "ground_state": {"method": "r²SCAN", "program": "our DFT code", "energy_above_hull_meV_per_atom": 0, "magnetic_order": "none"}, "notes_on_the_results": {"notes": ["The basins leave out 6% of the cell, where the density is under 0.001 electrons per bohr³."]}, "run_times": {"this_property": ["Our DFT code, r²SCAN single point with Bader charges (68 atoms, 36 k-points): 59 s on 16 vCPUs (AMD EPYC)."]}}